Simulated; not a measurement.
{"formula": "Cs2BeH4", "space_group": "Pnma", "property": "band gap", "method": {"name": "HSE06, without phonons or spin–orbit coupling, but for the values that name the coupling", "program": "dft", "known_error": "In our tests on crystals other than halides to which it gave 4 to 6 eV, HSE06 missed 14 measured band gaps by 0.4 eV on average, nearly always too narrow, and 28 edges of absorption by as much, either way."}, "notes": ["HSE06's band edges were sought on its k-mesh, at points where the ground state's bands lie at or near their edges, and where its own levels pointed to a narrower gap. So a place that symmetry doesn't fix is usually taken from those bands, and is only rough.", "Coordinates of k are in the reciprocal axes of the conventional cell."], "caution": "The crystal's structure or ground state is in some doubt; see the notes after the results.", "values": {"band_gap_eV": 5.38, "gap_type": "indirect, but nearly direct", "valence_top_at": "Γ", "conduction_bottom_at": "near k = (0.11, 0, 0)", "least_direct_gap_eV": 5.39, "least_direct_gap_at": "Γ", "band_gap_with_spin_orbit_eV": 5.37}, "structure": {"cell": {"a": 8.382, "b": 6.077, "c": 10.637}, "sites": [["Cs", "4c", 0.0143, 0.25, 0.1812], ["Cs", "4c", 0.3447, 0.25, 0.9038], ["Be", "4c", 0.25, 0.25, 0.5874], ["H", "4c", 0.1946, 0.25, 0.4564], ["H", "4c", 0.4245, 0.25, 0.596], ["H", "8d", 0.1877, 0.0532, 0.6499]], "relaxed_in": "r²SCAN", "starting_structure": "a guess, made by putting other elements into another crystal's structure, and relaxing or resizing it with learned potentials"}, "ground_state": {"method": "r²SCAN", "program": "dft", "energy_above_hull_meV_per_atom": 0, "band_gap_eV": 4.78, "magnetic_order": "none"}, "notes_on_the_results": {"notes": ["At their nearest, the two edges' k-points lie 0.09 Å⁻¹ apart.", "The gap with spin–orbit coupling is HSE06's, less the 0.01 eV that the coupling takes from the gap in r²SCAN on this structure.", "The remaining notes are on the crystal's structure and ground state.", "Learned potentials relaxed some other structures of this formula and put them higher, and DFT didn't calculate them, so one may still be lower."]}, "run_times": {"this_property": ["HSE06 single point with band energies (28 atoms, 12 k-points, bands at 10 k-points): 29 s on 16 vCPUs (Intel Xeon).", "r²SCAN+SOC single point with band energies (28 atoms, 24 k-points, with a search for the band edges over many further k-points): 24 s on 16 vCPUs (Intel Xeon).", "Together these used 14 vCPU-minutes.", "Of these, the runs added for a study of the band edges with spin–orbit coupling (methods run: r²SCAN+SOC) used 6.4 vCPU-minutes.", "A calculation may also rest on runs that weren't added for it."]}}